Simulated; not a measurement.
{"material": "Fm-3m MgO(100) on I4/mmm Sr₄P₂O(001)", "family": "junctions of semiconductors and insulators", "design": {"substrate": "Sr4P2O", "film": "MgO", "fit": 1}, "method": "One abrupt interface between two stoichiometric slabs in vacuum, at 0 K, with the film strained to the substrate. Indices are on the axes of each space group's standard setting. Each crystal was relaxed beforehand in r²SCAN+rVV10 in VASP. The learned potential PET-MAD ranked its faces and endings, and with D3 chose the arrangement, and but for magnetic metals and some other magnets set the film's thinning and inner displacements and each slab's far face, which DFT holds as they are. r²SCAN+rVV10 in our DFT code (PAW, 480 eV, dipole correction) relaxed up to 6 Å on each side of the interface, and the same atoms of each slab alone, for up to three pairs of endings. The values are those of the pair with the highest work of separation less the cost of its two cuts, which is the potential's less what the bare slabs gain in DFT. Band edges are those of the unstrained bulk crystals in HSE06, plus any spin–orbit shift from r²SCAN in VASP, lined up by the atoms' potentials in each slab's middle, and followed to the interface along any field there.", "check_against_measurements": {"summary": "The valence offsets were compared with published measurements on 103 pairs, whatever face was measured, and the conduction offsets on 40, many of them derived from measured gaps. They were 0.91 and 0.93 eV off (root mean square). Half of the valence offsets were within 0.38 eV, but 19 missed by over 1 eV, and the worst by 3.9 eV. Sorted afterwards, those with a face that is said to be made neutral by a partly filled plane, or with a warning of a field, did no better than predicting no change, and those with a gap of over 6 eV were about 1.2 eV off. The work and the dipole are unchecked. About a fifth of the library was added after this comparison: most of its magnets, ordered alloys and semimetals, every crystal of over 24 atoms, and those with Pr, Nd or a noble gas.", "properties": {"valence offset": {"bar": "missed, with a mean error in a change of 0.92 eV, against a bar of 0.35 and 1.76 for predicting no change", "least_change_taken_as_resolved": "0.95 eV"}, "conduction offset": {"bar": "missed, with a mean error in a change of 0.70 eV, against a bar of 0.35 and 1.42 for predicting no change", "least_change_taken_as_resolved": "0.95 eV"}}}, "known_limit": "Our DFT code often warns that a k-mesh, which is shifted off Γ, lacks the crystal's symmetry. For 107 bulk crystals with that warning, the HSE06 gaps were within 0.1 eV of VASP's. Its effect on the slabs is untested.", "warnings": ["Nothing tests how far the two crystals would react in time, or whether this interface could be grown. Other faces, endings or oxygen contents can give very different values."], "substrate": {"formula": "Sr4P2O", "space_group": "I4/mmm", "lattice_lengths_A": [4.796, 4.796, 15.947], "face": "(001)", "cells_in_the_ending": 1, "outer_planes_before_relaxing": "Sr, P at 0.6 Å, Sr₂O at 2.8 Å", "on_the_relaxed_bare_face": "each element's outermost atom lies at a depth of 0.0 Å for Sr, 0.5 Å for P and 2.5 Å for O", "hse06_gap_eV": 1.91, "r2scan_rvv10_gap_without_spin_orbit_coupling_eV": 1.52, "spin_orbit_coupling_included": true, "bare_ionisation_energy_eV": 3.79, "bare_electron_affinity_eV": 1.89}, "film": {"formula": "MgO", "space_group": "Fm-3m", "lattice_lengths_A": [4.185, 4.185, 4.185], "face": "(100)", "cells_in_the_ending": 1, "outer_planes_before_relaxing": "MgO, MgO at 2.1 Å", "on_the_relaxed_bare_face": "each element's outermost atom lies at a depth of 0.0 Å for O and 0.0 Å for Mg", "note": "The lattice lengths are the unstrained crystal's, and the bare levels the strained film's.", "hse06_gap_eV": 6.69, "r2scan_rvv10_gap_without_spin_orbit_coupling_eV": 5.78, "spin_orbit_coupling_included": false, "bare_ionisation_energy_eV": 6.39, "bare_electron_affinity_eV": -0.31}, "fit": "5 cells of MgO(100) on 2 of Sr₄P₂O(001), with [031] along [1-10], in 46.0 Å² and 132 atoms; the film is strained by +2.5% and +2.5% in the plane and −1.1% along its normal", "values": {"valence_offset_eV": -2.76, "conduction_offset_eV": 2.02, "work_of_separation_J_per_m2": 0.59, "shortest_distance_across_A": 2.6, "interface_dipole_eV": -0.17, "alignment": "straddling (type I), with the lower conduction edge in Sr₄P₂O and the higher valence edge in Sr₄P₂O"}, "standard_errors": {}, "definitions": {"valence_offset_eV": "The film's valence edge less the substrate's.", "conduction_offset_eV": "The film's conduction edge less the substrate's.", "work_of_separation_J_per_m2": "The energy to part the interface into two relaxed slabs, with the film still strained.", "shortest_distance_across_A": "The shortest distance between an atom of the substrate and one of the film.", "interface_dipole_eV": "How far joining raises the film's levels against the substrate's, from where a common vacuum level puts them."}, "search": ["the learned potential PET-MAD, with D3's dispersion, relaxed 32 placings, and has a work of separation of 0.66 J/m² for this one", "Sr₄P₂O ends, before relaxing and in one cell of its face, in Sr, P at 0.6 Å, Sr₂O at 2.8 Å", "MgO ends, before relaxing and in one cell of its face, in MgO, MgO at 2.1 Å"], "other_endings": [], "bonding": "shortest distance across 2.60 Å (O–Sr, the film's atom first); contacts within 1.17 times their covalent radii and 0.7 Å of both atoms' shortest: O–Sr 4.3 per nm² at 2.60 Å, Mg–Sr 4.3 per nm² at 3.17 Å", "structure": {"cell_A": [[4.796, 4.796, 0.0], [-4.796, 4.796, 0.0], [0.0, 0.0, 53.76]], "symbols": "Sr P Sr Sr O P Sr Sr P Sr Sr O P Sr Sr P Sr Sr O P Sr Sr P Sr Sr O P Sr Sr P Sr Sr O P Sr Sr P Sr Sr O P Sr Mg O Mg O Mg O Mg O Mg O Mg O Mg O Mg O Mg O Mg O Mg O Mg O Mg O Mg O Mg O Mg O Mg O Mg O Mg O Mg O Mg O Mg O Mg O Mg O Mg O Mg O Mg O Mg O Mg O Mg O Mg O Mg O Mg O Mg O Mg O Mg O Mg O Mg O Mg O Mg O Mg O Mg O Mg O Mg O Mg O", "substrate_atoms": 42, "positions_from_the_learned_potential_A": [[0.0, 0.01, 6.57], [2.39, 2.39, 7.13], [-2.4, 4.8, 9.28], [-0.0, 2.4, 9.28], [-0.0, 9.59, 9.16], [2.4, 2.4, 11.49], [0.0, 0.0, 12.12], [2.4, 2.4, 14.52], [4.8, 4.8, 15.15], [0.0, 2.4, 17.31], [-2.4, 4.8, 17.31], [2.4, 2.4, 17.31], [0.0, 0.0, 19.46], [2.4, 2.4, 20.1], [0.0, 0.0, 22.49], [2.4, 2.4, 23.13], [-2.4, 4.93, 25.46], [-0.12, 2.41, 25.37], [4.79, 4.79, 25.35], [2.34, 2.54, 27.5], [4.48, 4.64, 27.95], [0.0, 4.81, 6.57], [2.39, 7.19, 7.13], [2.4, 4.8, 9.28], [-0.0, 7.19, 9.28], [-0.0, 4.79, 9.16], [-2.4, 2.4, 11.49], [0.0, 4.8, 12.12], [-2.4, 2.4, 14.52], [-0.0, 4.8, 15.15], [0.0, 7.19, 17.31], [2.4, 4.8, 17.31], [-2.4, 2.4, 17.31], [0.0, 4.8, 19.46], [-2.4, 2.4, 20.1], [0.0, 4.8, 22.49], [2.4, 7.19, 23.13], [2.39, 4.72, 25.14], [0.1, 7.21, 25.22], [-0.0, 4.82, 25.34], [2.41, 7.09, 27.5], [0.32, 4.94, 27.95], [2.87, 6.22, 47.17], [3.83, 4.3, 47.19], [3.83, 4.3, 45.11], [2.87, 6.22, 45.09], [-0.0, 7.18, 43.04], [3.83, 4.3, 43.02], [3.83, 4.3, 40.97], [-3.84, 5.26, 40.97], [2.88, 6.22, 38.9], [3.83, 4.3, 38.9], [3.83, 4.3, 36.83], [1.92, 3.34, 36.83], [2.87, 6.21, 34.75], [3.83, 4.3, 34.76], [3.8, 4.33, 32.65], [2.85, 6.21, 32.66], [2.84, 6.33, 30.43], [3.91, 4.33, 30.46], [-3.84, 5.26, 47.17], [-2.88, 3.34, 47.19], [-2.88, 3.35, 45.11], [-3.84, 5.26, 45.09], [2.87, 6.22, 43.04], [-2.88, 3.34, 43.02], [-2.88, 3.34, 40.97], [-0.96, 4.3, 40.97], [-3.84, 5.26, 38.9], [-2.88, 3.34, 38.9], [-2.88, 3.34, 36.83], [-0.0, 7.18, 36.83], [-3.85, 5.27, 34.77], [-2.88, 3.34, 34.78], [-2.9, 3.33, 32.73], [-3.86, 5.28, 32.74], [-3.78, 5.3, 30.75], [-2.92, 3.4, 30.71], [1.92, 3.35, 47.17], [-1.92, 6.22, 47.19], [-1.92, 6.22, 45.11], [1.91, 3.34, 45.09], [-0.96, 4.3, 43.04], [-1.92, 6.22, 43.02], [-1.92, 6.22, 40.97], [-0.0, 7.18, 40.97], [1.92, 3.34, 38.9], [-1.92, 6.22, 38.9], [-1.92, 6.22, 36.83], [-3.84, 5.26, 36.83], [1.92, 3.36, 34.75], [-1.92, 6.23, 34.78], [-1.91, 6.25, 32.73], [1.93, 3.36, 32.66], [1.94, 3.24, 30.42], [-1.89, 6.18, 30.7], [-0.0, 7.18, 47.17], [0.96, 5.26, 47.19], [0.96, 5.26, 45.11], [-0.01, 7.18, 45.09], [1.91, 3.34, 43.04], [0.96, 5.26, 43.02], [0.96, 5.26, 40.97], [2.88, 6.22, 40.97], [-0.0, 7.18, 38.9], [0.96, 5.26, 38.9], [0.96, 5.26, 36.83], [-0.96, 4.3, 36.83], [-0.0, 7.18, 34.76], [0.96, 5.26, 34.76], [0.98, 5.24, 32.65], [-0.01, 7.18, 32.7], [-0.0, 7.19, 30.64], [0.88, 5.24, 30.46], [-0.96, 4.3, 47.17], [-0.0, 2.39, 47.19], [-0.0, 2.39, 45.11], [-0.96, 4.3, 45.09], [-3.84, 5.26, 43.04], [-0.0, 2.38, 43.02], [-0.0, 2.38, 40.97], [1.92, 3.34, 40.97], [-0.96, 4.3, 38.9], [-0.0, 2.38, 38.9], [-0.0, 2.38, 36.83], [2.88, 6.22, 36.83], [-0.95, 4.3, 34.77], [-0.0, 2.38, 34.77], [-0.0, 2.39, 32.69], [-0.94, 4.3, 32.74], [-1.03, 4.27, 30.74], [-0.01, 2.39, 30.62]], "relaxed_positions_A": [[0.0, 0.01, 6.57], [2.39, 2.39, 7.13], [-2.4, 4.8, 9.28], [-0.0, 2.4, 9.28], [-0.0, 9.59, 9.16], [2.4, 2.4, 11.49], [0.0, 0.0, 12.12], [2.4, 2.4, 14.52], [4.8, 4.8, 15.15], [0.0, 2.4, 17.31], [-2.4, 4.8, 17.31], [2.4, 2.4, 17.31], [0.0, 0.0, 19.46], [2.4, 2.4, 20.1], [0.0, 0.0, 22.49], [2.4, 2.4, 23.13], [-2.4, 4.9, 25.44], [-0.08, 2.41, 25.32], [4.79, 4.8, 25.3], [2.36, 2.53, 27.46], [4.49, 4.7, 27.97], [0.0, 4.81, 6.57], [2.39, 7.19, 7.13], [2.4, 4.8, 9.28], [-0.0, 7.19, 9.28], [-0.0, 4.79, 9.16], [-2.4, 2.4, 11.49], [0.0, 4.8, 12.12], [-2.4, 2.4, 14.52], [0.0, 4.8, 15.15], [0.0, 7.19, 17.31], [2.4, 4.8, 17.31], [-2.4, 2.4, 17.31], [0.0, 4.8, 19.46], [-2.4, 2.4, 20.1], [0.0, 4.8, 22.49], [2.4, 7.19, 23.13], [2.39, 4.73, 25.13], [0.08, 7.21, 25.24], [-0.01, 4.81, 25.3], [2.4, 7.09, 27.46], [0.29, 4.9, 27.97], [2.87, 6.23, 47.21], [3.83, 4.31, 47.23], [3.83, 4.31, 45.15], [2.87, 6.23, 45.13], [-0.0, 7.19, 43.08], [3.83, 4.31, 43.06], [3.83, 4.31, 41.0], [-3.84, 5.27, 41.0], [2.88, 6.23, 38.93], [3.83, 4.31, 38.93], [3.83, 4.31, 36.86], [1.92, 3.35, 36.86], [2.87, 6.22, 34.79], [3.83, 4.31, 34.79], [3.81, 4.33, 32.68], [2.86, 6.21, 32.67], [2.84, 6.34, 30.48], [3.91, 4.34, 30.48], [-3.84, 5.27, 47.21], [-2.88, 3.35, 47.23], [-2.88, 3.35, 45.15], [-3.84, 5.27, 45.13], [2.87, 6.23, 43.08], [-2.88, 3.35, 43.06], [-2.88, 3.35, 41.0], [-0.96, 4.31, 41.0], [-3.84, 5.27, 38.93], [-2.88, 3.35, 38.93], [-2.88, 3.35, 36.86], [-0.0, 7.19, 36.86], [-3.85, 5.27, 34.8], [-2.88, 3.34, 34.8], [-2.89, 3.33, 32.76], [-3.85, 5.28, 32.77], [-3.77, 5.3, 30.78], [-2.91, 3.39, 30.73], [1.92, 3.35, 47.21], [-1.92, 6.23, 47.23], [-1.92, 6.23, 45.15], [1.91, 3.35, 45.13], [-0.96, 4.31, 43.08], [-1.92, 6.23, 43.06], [-1.92, 6.23, 41.0], [-0.0, 7.19, 41.0], [1.92, 3.35, 38.93], [-1.92, 6.23, 38.93], [-1.92, 6.23, 36.86], [-3.84, 5.27, 36.86], [1.92, 3.36, 34.79], [-1.92, 6.23, 34.8], [-1.9, 6.25, 32.75], [1.93, 3.36, 32.67], [1.95, 3.24, 30.47], [-1.89, 6.18, 30.73], [-0.0, 7.19, 47.21], [0.96, 5.27, 47.23], [0.96, 5.27, 45.15], [-0.0, 7.19, 45.13], [1.91, 3.35, 43.08], [0.96, 5.27, 43.06], [0.96, 5.27, 41.0], [2.88, 6.23, 41.0], [-0.0, 7.19, 38.93], [0.96, 5.27, 38.93], [0.96, 5.27, 36.86], [-0.96, 4.31, 36.86], [-0.0, 7.19, 34.79], [0.96, 5.27, 34.79], [0.98, 5.24, 32.68], [-0.0, 7.19, 32.72], [-0.0, 7.19, 30.68], [0.88, 5.24, 30.48], [-0.96, 4.31, 47.21], [-0.0, 2.39, 47.23], [-0.0, 2.39, 45.15], [-0.96, 4.31, 45.13], [-3.84, 5.27, 43.08], [-0.0, 2.39, 43.06], [-0.0, 2.39, 41.0], [1.92, 3.35, 41.0], [-0.96, 4.31, 38.93], [-0.0, 2.39, 38.93], [-0.0, 2.39, 36.86], [2.88, 6.23, 36.86], [-0.95, 4.31, 34.8], [-0.0, 2.39, 34.79], [-0.0, 2.39, 32.71], [-0.94, 4.3, 32.77], [-1.03, 4.27, 30.78], [-0.0, 2.39, 30.64]], "largest_force_eV_per_A": 0.016}, "run_times": ["structure search with the learned potential PET-MAD and D3 (132 atoms): 140 s on 16 vCPUs (AMD EPYC).", "r²SCAN+rVV10 potentials and edges of a bulk crystal in our DFT code, 2 runs (2 to 7 atoms): 6 s each on 16 vCPUs (AMD EPYC, Intel Xeon).", "HSE06 band edges of a bulk crystal in our DFT code, 2 runs (2 to 7 atoms): 4 to 9 s each on 16 vCPUs (AMD EPYC).", "r²SCAN+rVV10 relaxation of a slab in our DFT code, 3 runs (42 to 132 atoms): 86 to 703 s each on 16 vCPUs (AMD EPYC).", "r²SCAN+rVV10 single point of a slab in our DFT code, 3 runs (42 to 132 atoms): 42 to 141 s each on 16 vCPUs (AMD EPYC)."]}